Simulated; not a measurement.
{"material": "Pbca PdS₂(001) on Ibam Na₃AgO₂(001)", "family": "junctions of semiconductors and insulators", "design": {"substrate": "Na3AgO2", "film": "PdS2", "fit": 1}, "method": "One abrupt interface between two stoichiometric slabs in vacuum, at 0 K, with the film strained to the substrate. Indices are on the axes of each space group's standard setting. Each crystal was relaxed beforehand in r²SCAN+rVV10 in VASP. The learned potential PET-MAD ranked its faces and endings, and with D3 chose the arrangement, and but for magnetic metals and some other magnets set the film's thinning and inner displacements and each slab's far face, which DFT holds as they are. r²SCAN+rVV10 in our DFT code (PAW, 480 eV, dipole correction) relaxed up to 6 Å on each side of the interface, and the same atoms of each slab alone, for up to three pairs of endings. The values are those of the pair with the highest work of separation less the cost of its two cuts, which is the potential's less what the bare slabs gain in DFT. Band edges are those of the unstrained bulk crystals in HSE06, plus any spin–orbit shift from r²SCAN in VASP, lined up by the atoms' potentials in each slab's middle, and followed to the interface along any field there.", "check_against_measurements": {"summary": "The valence offsets were compared with published measurements on 103 pairs, whatever face was measured, and the conduction offsets on 40, many of them derived from measured gaps. They were 0.91 and 0.93 eV off (root mean square). Half of the valence offsets were within 0.38 eV, but 19 missed by over 1 eV, and the worst by 3.9 eV. Sorted afterwards, those with a face that is said to be made neutral by a partly filled plane, or with a warning of a field, did no better than predicting no change, and those with a gap of over 6 eV were about 1.2 eV off. The work and the dipole are unchecked. About a fifth of the library was added after this comparison: most of its magnets, ordered alloys and semimetals, every crystal of over 24 atoms, and those with Pr, Nd or a noble gas.", "properties": {"valence offset": {"bar": "missed, with a mean error in a change of 0.92 eV, against a bar of 0.35 and 1.76 for predicting no change", "least_change_taken_as_resolved": "0.95 eV"}, "conduction offset": {"bar": "missed, with a mean error in a change of 0.70 eV, against a bar of 0.35 and 1.42 for predicting no change", "least_change_taken_as_resolved": "0.95 eV"}}}, "known_limit": "Our DFT code often warns that a k-mesh, which is shifted off Γ, lacks the crystal's symmetry. For 107 bulk crystals with that warning, the HSE06 gaps were within 0.1 eV of VASP's. Its effect on the slabs is untested.", "warnings": ["Nothing tests how far the two crystals would react in time, or whether this interface could be grown. Other faces, endings or oxygen contents can give very different values."], "caution": "Some of these results are doubtful; see the notes after them.", "substrate": {"formula": "Na3AgO2", "space_group": "Ibam", "lattice_lengths_A": [5.398, 10.775, 5.832], "face": "(001)", "cells_in_the_ending": 1, "outer_planes_before_relaxing": "Na₃, Ag₂O₄ at 1.5 Å, Na₆ at 2.9 Å (the cut goes through a plane of Na₆, and leaves it partly filled, with Na₃)", "on_the_relaxed_bare_face": "each element's outermost atom lies at a depth of 0.0 Å for Na, 1.1 Å for Ag and 1.2 Å for O", "hse06_gap_eV": 2.29, "r2scan_rvv10_gap_without_spin_orbit_coupling_eV": 1.51, "spin_orbit_coupling_included": true, "bare_ionisation_energy_eV": 2.64, "bare_electron_affinity_eV": 0.35}, "film": {"formula": "PdS2", "space_group": "Pbca", "lattice_lengths_A": [5.48, 5.559, 7.543], "face": "(001)", "cells_in_the_ending": 1, "outer_planes_before_relaxing": "S₂, Pd₂ at 0.6 Å, S₂ at 1.2 Å", "on_the_relaxed_bare_face": "each element's outermost atom lies at a depth of 0.0 Å for S and 0.7 Å for Pd", "note": "The lattice lengths are the unstrained crystal's, and the bare levels the strained film's.", "hse06_gap_eV": 0.91, "r2scan_rvv10_gap_without_spin_orbit_coupling_eV": 0.12, "spin_orbit_coupling_included": true, "bare_ionisation_energy_eV": 5.26, "bare_electron_affinity_eV": 4.35}, "fit": "2 cells of PdS₂(001) on 1 of Na₃AgO₂(001), with [010] along [100], in 58.2 Å² and 168 atoms; the film is strained by −1.7% and −2.9% in the plane and +4.5% along its normal", "values": {"valence_offset_eV": -0.34, "conduction_offset_eV": -1.73, "work_of_separation_J_per_m2": 0.45, "shortest_distance_across_A": 2.81, "interface_dipole_eV": 2.27, "alignment": "staggered (type II), with the lower conduction edge in PdS₂ and the higher valence edge in Na₃AgO₂"}, "standard_errors": {"valence_offset_eV": 0.2, "conduction_offset_eV": 0.2, "interface_dipole_eV": 0.2}, "definitions": {"valence_offset_eV": "The film's valence edge less the substrate's.", "conduction_offset_eV": "The film's conduction edge less the substrate's.", "work_of_separation_J_per_m2": "The energy to part the interface into two relaxed slabs, with the film still strained.", "shortest_distance_across_A": "The shortest distance between an atom of the substrate and one of the film.", "interface_dipole_eV": "How far joining raises the film's levels against the substrate's, from where a common vacuum level puts them.", "standard_errors": "Rough allowances for tied endings, a field in a slab, charge in r²SCAN's bands or a semimetal's gap on the k-mesh. They aren't statistical, and leave out the method's own error."}, "search": ["the learned potential PET-MAD, with D3's dispersion, relaxed 32 placings, and has a work of separation of 0.67 J/m² for this one", "Na₃AgO₂ ends, before relaxing and in one cell of its face, in Na₃, Ag₂O₄ at 1.5 Å, Na₆ at 2.9 Å (the cut goes through a plane of Na₆, and leaves it partly filled, with Na₃)", "PdS₂ ends, before relaxing and in one cell of its face, in S₂, Pd₂ at 0.6 Å, S₂ at 1.2 Å"], "other_endings": [], "bonding": "shortest distance across 2.81 Å (S–Na, the film's atom first); contacts within 1.17 times their covalent radii and 0.7 Å of both atoms' shortest: S–Na 6.9 per nm² at 2.81–2.92 Å, Pd–Na 6.9 per nm² at 3.18–3.50 Å", "structure": {"cell_A": [[5.398, 0.0, 0.0], [0.0, 10.775, 0.0], [0.0, 0.0, 60.48]], "symbols": "Na Na Na Ag Ag O O O O Na Na Na Na Na Na Ag Ag O O O O Na Na Na Na Na Na Ag Ag O O O O Na Na Na Na Na Na Ag Ag O O O O Na Na Na Na Na Na Ag Ag O O O O Na Na Na Na Na Na Ag Ag O O O O Na Na Na Na Na Na Ag Ag O O O O Na Na Na Na Na Na Ag Ag O O O O Na Na Na S S Pd Pd S S S S Pd Pd S S S S Pd Pd S S S S Pd Pd S S S S Pd Pd S S S S Pd Pd S S S S Pd Pd S S S S Pd Pd S S S S Pd Pd S S S S Pd Pd S S S S Pd Pd S S S S Pd Pd S S", "substrate_atoms": 96, "positions_from_the_learned_potential_A": [[2.69, 5.38, 7.32], [0.51, 8.64, 7.45], [4.89, 2.13, 7.46], [2.7, 10.77, 8.45], [5.4, 5.38, 8.49], [1.22, 1.41, 8.62], [4.18, 9.36, 8.62], [3.95, 3.95, 8.54], [1.44, 6.82, 8.53], [0.0, 10.77, 9.96], [2.7, 5.38, 10.06], [0.06, 2.81, 10.06], [2.72, 2.58, 9.87], [5.34, 7.96, 10.06], [2.68, 8.19, 9.87], [5.4, 5.39, 11.45], [2.7, 10.77, 11.41], [3.9, 6.83, 11.44], [1.5, 3.94, 11.44], [1.22, 9.3, 11.42], [4.18, 1.47, 11.43], [2.7, 5.39, 12.89], [0.0, 0.0, 12.89], [2.7, 8.19, 12.89], [0.0, 7.97, 12.89], [2.7, 2.59, 12.89], [0.0, 2.8, 12.89], [2.7, 0.0, 14.34], [0.0, 5.39, 14.34], [1.21, 1.46, 14.34], [4.19, 9.31, 14.34], [3.91, 3.93, 14.34], [1.49, 6.85, 14.34], [0.0, 0.0, 15.8], [2.7, 5.39, 15.8], [0.0, 2.8, 15.8], [2.7, 2.59, 15.8], [0.0, 7.97, 15.8], [2.7, 8.19, 15.8], [0.0, 5.39, 17.26], [2.7, 0.0, 17.26], [3.91, 6.85, 17.26], [1.49, 3.93, 17.26], [1.21, 9.31, 17.26], [4.19, 1.46, 17.26], [2.7, 5.39, 18.72], [0.0, 0.0, 18.72], [2.7, 8.19, 18.72], [0.0, 7.97, 18.72], [2.7, 2.59, 18.72], [0.0, 2.8, 18.72], [2.7, 0.0, 20.18], [0.0, 5.39, 20.18], [1.21, 1.46, 20.18], [4.19, 9.31, 20.18], [3.91, 3.93, 20.18], [1.49, 6.85, 20.18], [0.0, 0.0, 21.63], [2.7, 5.39, 21.63], [0.0, 2.8, 21.63], [2.7, 2.59, 21.63], [0.0, 7.97, 21.63], [2.7, 8.19, 21.63], [0.0, 5.39, 23.09], [2.7, 0.0, 23.09], [3.91, 6.85, 23.09], [1.49, 3.93, 23.09], [1.21, 9.31, 23.09], [4.19, 1.46, 23.09], [2.7, 5.39, 24.55], [0.0, 0.0, 24.55], [2.7, 8.19, 24.55], [0.0, 7.97, 24.55], [2.7, 2.59, 24.55], [0.0, 2.8, 24.55], [2.69, 0.01, 25.97], [0.0, 5.38, 26.02], [1.2, 1.45, 25.95], [4.18, 9.34, 25.93], [3.92, 3.92, 25.97], [1.47, 6.85, 25.96], [5.37, 0.02, 27.36], [2.7, 5.4, 27.56], [5.33, 2.82, 27.63], [2.62, 2.62, 27.38], [0.02, 7.96, 27.54], [2.74, 8.19, 27.36], [5.39, 5.42, 28.99], [2.64, 0.01, 28.85], [3.93, 6.85, 28.77], [1.44, 3.99, 28.77], [1.24, 9.34, 28.77], [4.08, 1.4, 28.82], [5.27, 10.56, 30.08], [2.39, 7.78, 30.08], [2.86, 2.95, 30.14], [0.58, 9.4, 53.16], [3.28, 7.78, 53.16], [1.16, 7.25, 52.47], [3.85, 4.54, 52.47], [1.73, 5.1, 51.82], [4.43, 6.69, 51.82], [1.73, 7.8, 49.24], [4.43, 9.4, 49.24], [1.16, 4.56, 48.58], [3.86, 7.25, 48.58], [0.58, 6.71, 47.91], [3.28, 5.11, 47.91], [0.59, 9.4, 45.31], [3.28, 7.8, 45.31], [1.16, 7.25, 44.64], [3.86, 4.56, 44.64], [1.73, 5.1, 43.97], [4.44, 6.7, 43.97], [1.73, 7.8, 41.37], [4.43, 9.4, 41.37], [1.16, 4.56, 40.7], [3.86, 7.25, 40.7], [0.58, 6.71, 40.02], [3.28, 5.11, 40.03], [0.59, 9.4, 37.43], [3.28, 7.8, 37.42], [1.16, 7.25, 36.76], [3.86, 4.56, 36.76], [1.74, 5.11, 36.09], [4.44, 6.7, 36.08], [1.81, 7.74, 33.46], [4.52, 9.34, 33.55], [1.25, 4.57, 32.77], [3.94, 7.23, 32.75], [0.66, 6.7, 32.04], [3.38, 5.07, 32.06], [0.58, 4.01, 53.16], [3.28, 2.39, 53.16], [1.16, 1.86, 52.47], [3.85, 9.93, 52.47], [1.73, 10.48, 51.82], [4.43, 1.31, 51.82], [1.73, 2.41, 49.24], [4.43, 4.01, 49.24], [1.16, 9.94, 48.58], [3.86, 1.86, 48.58], [0.58, 1.32, 47.91], [3.28, 10.49, 47.91], [0.59, 4.01, 45.31], [3.28, 2.41, 45.31], [1.16, 1.86, 44.64], [3.86, 9.95, 44.64], [1.73, 10.49, 43.97], [4.44, 1.31, 43.97], [1.73, 2.41, 41.37], [4.43, 4.01, 41.37], [1.16, 9.94, 40.7], [3.86, 1.86, 40.7], [0.58, 1.32, 40.02], [3.28, 10.49, 40.03], [0.59, 4.01, 37.43], [3.28, 2.41, 37.42], [1.16, 1.86, 36.76], [3.86, 9.94, 36.76], [1.74, 10.49, 36.09], [4.44, 1.31, 36.09], [1.84, 2.47, 33.56], [4.52, 4.07, 33.49], [1.25, 9.93, 32.91], [3.95, 1.87, 32.92], [0.68, 1.33, 32.27], [3.37, 10.49, 32.24]], "relaxed_positions_A": [[2.69, 5.38, 7.32], [0.51, 8.64, 7.45], [4.89, 2.13, 7.46], [2.7, 10.77, 8.45], [5.4, 5.38, 8.49], [1.22, 1.41, 8.62], [4.18, 9.36, 8.62], [3.95, 3.95, 8.54], [1.44, 6.82, 8.53], [0.0, 10.77, 9.96], [2.7, 5.38, 10.06], [0.06, 2.81, 10.06], [2.72, 2.58, 9.87], [5.34, 7.96, 10.06], [2.68, 8.19, 9.87], [5.4, 5.39, 11.45], [2.7, 10.77, 11.41], [3.9, 6.83, 11.44], [1.5, 3.94, 11.44], [1.22, 9.3, 11.42], [4.18, 1.47, 11.43], [2.7, 5.39, 12.89], [0.0, 0.0, 12.89], [2.7, 8.19, 12.89], [0.0, 7.97, 12.89], [2.7, 2.59, 12.89], [0.0, 2.8, 12.89], [2.7, 0.0, 14.34], [0.0, 5.39, 14.34], [1.21, 1.46, 14.34], [4.19, 9.31, 14.34], [3.91, 3.93, 14.34], [1.49, 6.85, 14.34], [0.0, 0.0, 15.8], [2.7, 5.39, 15.8], [0.0, 2.8, 15.8], [2.7, 2.59, 15.8], [0.0, 7.97, 15.8], [2.7, 8.19, 15.8], [0.0, 5.39, 17.26], [2.7, 0.0, 17.26], [3.91, 6.85, 17.26], [1.49, 3.93, 17.26], [1.21, 9.31, 17.26], [4.19, 1.46, 17.26], [2.7, 5.39, 18.72], [0.0, 0.0, 18.72], [2.7, 8.19, 18.72], [0.0, 7.97, 18.72], [2.7, 2.59, 18.72], [0.0, 2.8, 18.72], [2.7, 0.0, 20.18], [0.0, 5.39, 20.18], [1.21, 1.46, 20.18], [4.19, 9.31, 20.18], [3.91, 3.93, 20.18], [1.49, 6.85, 20.18], [0.0, 0.0, 21.63], [2.7, 5.39, 21.63], [0.0, 2.8, 21.63], [2.7, 2.59, 21.63], [0.0, 7.97, 21.63], [2.7, 8.19, 21.63], [0.0, 5.39, 23.09], [2.7, 0.0, 23.09], [3.91, 6.85, 23.09], [1.49, 3.93, 23.09], [1.21, 9.31, 23.09], [4.19, 1.46, 23.09], [2.7, 5.39, 24.55], [0.0, 0.0, 24.55], [2.7, 8.19, 24.55], [0.0, 7.97, 24.55], [2.7, 2.59, 24.55], [0.0, 2.8, 24.55], [2.69, 0.01, 25.98], [0.0, 5.38, 26.05], [1.19, 1.46, 25.98], [4.18, 9.33, 25.96], [3.92, 3.92, 26.01], [1.48, 6.85, 25.99], [5.37, 0.02, 27.35], [2.7, 5.4, 27.58], [5.34, 2.82, 27.63], [2.62, 2.61, 27.39], [0.01, 7.95, 27.55], [2.74, 8.19, 27.37], [5.39, 5.42, 29.06], [2.63, 0.02, 28.88], [3.93, 6.85, 28.86], [1.45, 3.99, 28.84], [1.22, 9.34, 28.8], [4.09, 1.41, 28.86], [5.25, 10.57, 30.06], [2.37, 7.83, 30.07], [2.91, 2.94, 30.13], [0.6, 9.39, 53.13], [3.3, 7.78, 53.13], [1.18, 7.25, 52.44], [3.88, 4.54, 52.44], [1.75, 5.09, 51.79], [4.46, 6.69, 51.8], [1.76, 7.8, 49.21], [4.45, 9.4, 49.21], [1.18, 4.56, 48.55], [3.88, 7.25, 48.55], [0.61, 6.7, 47.88], [3.3, 5.1, 47.88], [0.61, 9.4, 45.28], [3.3, 7.8, 45.28], [1.18, 7.25, 44.61], [3.88, 4.56, 44.61], [1.76, 5.1, 43.94], [4.46, 6.7, 43.94], [1.75, 7.79, 41.34], [4.45, 9.4, 41.34], [1.18, 4.56, 40.67], [3.88, 7.25, 40.67], [0.61, 6.7, 40.0], [3.3, 5.1, 40.0], [0.61, 9.4, 37.4], [3.3, 7.8, 37.39], [1.18, 7.25, 36.73], [3.88, 4.56, 36.73], [1.76, 5.1, 36.06], [4.46, 6.7, 36.05], [1.82, 7.72, 33.48], [4.53, 9.32, 33.6], [1.25, 4.58, 32.75], [3.95, 7.21, 32.76], [0.66, 6.71, 32.0], [3.38, 5.07, 32.03], [0.6, 4.01, 53.13], [3.3, 2.39, 53.13], [1.18, 1.86, 52.44], [3.88, 9.93, 52.44], [1.75, 10.48, 51.79], [4.46, 1.3, 51.8], [1.76, 2.41, 49.21], [4.45, 4.01, 49.21], [1.18, 9.94, 48.55], [3.88, 1.86, 48.55], [0.61, 1.32, 47.88], [3.3, 10.49, 47.88], [0.61, 4.01, 45.28], [3.3, 2.41, 45.28], [1.18, 1.86, 44.61], [3.88, 9.94, 44.61], [1.76, 10.49, 43.94], [4.46, 1.31, 43.94], [1.75, 2.41, 41.34], [4.45, 4.01, 41.34], [1.18, 9.94, 40.67], [3.88, 1.86, 40.67], [0.61, 1.32, 40.0], [3.3, 10.49, 40.0], [0.61, 4.01, 37.4], [3.3, 2.41, 37.39], [1.18, 1.86, 36.72], [3.88, 9.94, 36.72], [1.76, 10.49, 36.05], [4.46, 1.32, 36.05], [1.83, 2.49, 33.58], [4.52, 4.08, 33.47], [1.25, 9.93, 32.98], [3.95, 1.87, 32.98], [0.68, 1.32, 32.32], [3.38, 10.48, 32.29]], "largest_force_eV_per_A": 0.032}, "notes_on_the_results": {"warnings": ["Na₃AgO₂'s bare levels, and so the dipole, are those of its partly filled plane, and may be far from a real surface's. So may the line-up, where the crystals hardly bond.", "In r²SCAN's narrower gaps the two crystals' bands overlap, so charge that passes between them may make the offsets too small."]}, "run_times": ["structure search with the learned potential PET-MAD and D3 (168 atoms): 255 s on 16 vCPUs (Intel Xeon).", "r²SCAN+rVV10 potentials and edges of a bulk crystal in our DFT code, 2 runs (12 atoms): 5 to 8 s each on 16 vCPUs (AMD EPYC).", "HSE06 band edges of a bulk crystal in our DFT code, 2 runs (12 atoms): 8 to 28 s each on 16 vCPUs (AMD EPYC, Intel Xeon).", "r²SCAN+rVV10 relaxation of a slab in our DFT code, 3 runs (72 to 168 atoms): 100 to 1,151 s each on 16 vCPUs (AMD EPYC).", "r²SCAN+rVV10 single point of a slab in our DFT code, 3 runs (72 to 168 atoms): 28 to 383 s each on 16 vCPUs (AMD EPYC, Intel Xeon)."]}